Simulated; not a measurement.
{"material": "Pnma LaAsTe(100) on P6₃/mmc K₃Sb(0001)", "family": "junctions of semiconductors and insulators", "design": {"substrate": "K3Sb", "film": "LaAsTe", "fit": 1}, "method": "One abrupt interface between two stoichiometric slabs in vacuum, at 0 K, with the film strained to the substrate. Indices are on the axes of each space group's standard setting. Each crystal was relaxed beforehand in r²SCAN+rVV10 in VASP. The learned potential PET-MAD ranked its faces and endings, and with D3 chose the arrangement, and but for magnetic metals and some other magnets set the film's thinning and inner displacements and each slab's far face, which DFT holds as they are. r²SCAN+rVV10 in our DFT code (PAW, 480 eV, dipole correction) relaxed up to 6 Å on each side of the interface, and the same atoms of each slab alone, for up to three pairs of endings. The values are those of the pair with the highest work of separation less the cost of its two cuts, which is the potential's less what the bare slabs gain in DFT. Band edges are those of the unstrained bulk crystals in HSE06, plus any spin–orbit shift, lined up by the atoms' potentials in each slab's middle, and followed to the interface along any field there. The spin–orbit shifts of LaAsTe are HSE06's own, on that build. They're how far the whole zone's edges move, against the mean potential, when the coupling is turned on. The spin–orbit shifts of K₃Sb are from r²SCAN in VASP.", "check_against_measurements": {"summary": "The valence offsets were compared with published measurements on 103 pairs, whatever face was measured, and the conduction offsets on 40, many of them derived from measured gaps. They were 0.91 and 0.93 eV off (root mean square). Half of the valence offsets were within 0.38 eV, but 19 missed by over 1 eV, and the worst by 3.9 eV. Sorted afterwards, those with a face that is said to be made neutral by a partly filled plane, or with a warning of a field, did no better than predicting no change, and those with a gap of over 6 eV were about 1.2 eV off. The work and the dipole are unchecked. About a fifth of the library was added after this comparison: most of its magnets, ordered alloys and semimetals, every crystal of over 24 atoms, and those with Pr, Nd or a noble gas.", "properties": {"valence offset": {"bar": "missed, with a mean error in a change of 0.92 eV, against a bar of 0.35 and 1.76 for predicting no change", "least_change_taken_as_resolved": "0.95 eV"}, "conduction offset": {"bar": "missed, with a mean error in a change of 0.70 eV, against a bar of 0.35 and 1.42 for predicting no change", "least_change_taken_as_resolved": "0.95 eV"}}}, "warnings": ["Nothing tests how far the two crystals would react in time, or whether this interface could be grown. Other faces, endings or oxygen contents can give very different values."], "caution": "Some of these results are doubtful; see the notes after them.", "substrate": {"formula": "K3Sb", "space_group": "P6_3/mmc", "lattice_lengths_A": [6.03, 6.03, 10.693], "face": "(0001)", "cells_in_the_ending": 1, "outer_planes_before_relaxing": "K, KSb at 1.8 Å", "on_the_relaxed_bare_face": "each element's outermost atom lies at a depth of 0.0 Å for K and 1.8 Å for Sb", "hse06_gap_eV": 0.87, "r2scan_rvv10_gap_without_spin_orbit_coupling_eV": 0.79, "spin_orbit_coupling_included": true, "bare_ionisation_energy_eV": 2.54, "bare_electron_affinity_eV": 1.67}, "film": {"formula": "LaAsTe", "space_group": "Pnma", "lattice_lengths_A": [7.898, 4.183, 10.36], "face": "(100)", "cells_in_the_ending": 1, "outer_planes_before_relaxing": "La, AsTe at 1.5 Å, AsTe at 2.9 Å", "on_the_relaxed_bare_face": "each element's outermost atom lies at a depth of 0.0 Å for La, 0.9 Å for Te and 1.1 Å for As", "note": "The lattice lengths are the unstrained crystal's, and the bare levels the strained film's.", "hse06_gap_eV": 0.4, "r2scan_rvv10_gap_without_spin_orbit_coupling_eV": 0.27, "spin_orbit_coupling_included": true, "bare_ionisation_energy_eV": 2.46, "bare_electron_affinity_eV": 2.06}, "fit": "3 cells of LaAsTe(100) on 4 of K₃Sb(0001), with [001] along [1-100], in 126.0 Å² and 188 atoms; the film is strained by +0.8% and −3.9% in the plane and +1.4% along its normal", "values": {"valence_offset_eV": 0.0, "conduction_offset_eV": -0.46, "work_of_separation_J_per_m2": 1.16, "shortest_distance_across_A": 3.13, "interface_dipole_eV": -0.08, "alignment": "between types I and II, as the two valence edges are nearly level"}, "standard_errors": {}, "definitions": {"valence_offset_eV": "The film's valence edge less the substrate's.", "conduction_offset_eV": "The film's conduction edge less the substrate's.", "work_of_separation_J_per_m2": "The energy to part the interface into two relaxed slabs, with the film still strained.", "shortest_distance_across_A": "The shortest distance between an atom of the substrate and one of the film.", "interface_dipole_eV": "How far joining raises the film's levels against the substrate's, from where a common vacuum level puts them."}, "search": ["the learned potential PET-MAD, with D3's dispersion, relaxed 32 placings, and has a work of separation of 1.15 J/m² for this one", "K₃Sb ends, before relaxing and in one cell of its face, in K, KSb at 1.8 Å", "LaAsTe ends, before relaxing and in one cell of its face, in La, AsTe at 1.5 Å, AsTe at 2.9 Å"], "other_endings": [], "bonding": "shortest distance across 3.13 Å (La–Sb, the film's atom first); contacts within 1.17 times their covalent radii and 0.7 Å of both atoms' shortest: La–Sb 2.4 per nm² at 3.13–3.33 Å, As–K 2.4 per nm² at 3.17–3.53 Å, Te–K 10.3 per nm² at 3.21–3.93 Å, La–K 1.6 per nm² at 3.76–3.78 Å", "structure": {"cell_A": [[0.0, 10.444, 0.0], [-12.06, 0.0, 0.0], [0.0, 0.0, 64.0]], "symbols": "K K Sb K K K Sb K K K Sb K K K Sb K K K Sb K K K Sb K K K Sb K K K Sb K K K Sb K K K Sb K K K Sb K K K Sb K K K Sb K K K Sb K K K Sb K K K Sb K K K Sb K K K Sb K K K Sb K K K Sb K La Te As As Te La La Te As As Te La La Te As As Te La La Te As As Te La La Te As As Te La La Te As As Te La La Te As As Te La La Te As As Te La La Te As As Te La La Te As As Te La La Te As As Te La La Te As As Te La La Te As As Te La La Te As As Te La La Te As As Te La La Te As As Te La La Te As As Te La La Te As As Te La", "substrate_atoms": 80, "positions_from_the_learned_potential_A": [[-6.03, 3.48, 7.1], [-6.03, 10.44, 8.89], [-3.01, 1.75, 8.84], [-6.04, 3.48, 10.67], [-3.02, 1.74, 12.45], [-6.03, 0.0, 14.23], [-6.03, 3.48, 14.23], [-3.02, 1.74, 16.02], [-6.03, 3.48, 17.79], [-6.03, 0.0, 19.58], [-3.02, 1.74, 19.58], [-6.03, 3.48, 21.37], [-3.02, 1.74, 23.14], [-6.03, 0.0, 24.93], [-6.03, 3.48, 24.93], [-3.02, 1.74, 26.71], [-5.99, 3.58, 28.72], [-6.11, 10.3, 30.53], [-3.03, 1.7, 30.14], [-5.38, 7.18, 33.43], [-9.04, 8.7, 7.1], [-9.04, 5.22, 8.89], [-6.02, 6.97, 8.84], [-9.05, 8.7, 10.67], [-6.03, 6.96, 12.45], [-9.05, 5.22, 14.23], [-9.05, 8.7, 14.23], [-6.03, 6.96, 16.02], [-9.05, 8.7, 17.79], [-9.05, 5.22, 19.58], [-6.03, 6.96, 19.58], [-9.05, 8.7, 21.37], [-6.03, 6.96, 23.14], [-9.05, 5.22, 24.93], [-9.05, 8.7, 24.93], [-6.03, 6.96, 26.71], [-9.03, 8.63, 28.69], [-9.04, 5.37, 30.56], [-5.99, 6.96, 30.11], [-8.98, 7.65, 33.29], [-12.06, 3.48, 7.1], [-12.06, 10.44, 8.89], [-9.04, 1.75, 8.84], [-0.01, 3.48, 10.67], [-9.05, 1.74, 12.45], [0.0, 0.0, 14.23], [0.0, 3.48, 14.23], [-9.05, 1.74, 16.02], [0.0, 3.48, 17.79], [0.0, 0.0, 19.58], [-9.05, 1.74, 19.58], [0.0, 3.48, 21.37], [-9.05, 1.74, 23.14], [0.0, 0.0, 24.93], [0.0, 3.48, 24.93], [-9.05, 1.74, 26.71], [-0.03, 3.59, 28.73], [-11.96, 10.34, 30.48], [-9.02, 1.93, 30.41], [-0.53, 7.17, 33.43], [-3.01, 8.7, 7.1], [-3.01, 5.22, 8.89], [-12.05, 6.97, 8.84], [-3.02, 8.7, 10.67], [0.0, 6.96, 12.45], [-3.02, 5.22, 14.23], [-3.02, 8.7, 14.23], [0.0, 6.96, 16.02], [-3.02, 8.7, 17.79], [-3.02, 5.22, 19.58], [0.0, 6.96, 19.58], [-3.02, 8.7, 21.37], [0.0, 6.96, 23.14], [-3.02, 5.22, 24.93], [-3.02, 8.7, 24.93], [0.0, 6.96, 26.71], [-3.02, 8.57, 28.46], [-3.0, 5.21, 30.7], [-0.03, 6.99, 30.1], [-2.96, 8.92, 32.02], [-0.95, 7.49, 56.9], [-2.96, 5.33, 56.07], [-2.96, 9.51, 55.81], [-0.95, 8.73, 54.36], [-0.94, 2.35, 54.36], [-0.95, 5.41, 53.35], [-2.95, 0.4, 52.94], [-2.96, 7.54, 51.94], [-2.96, 3.5, 51.83], [-0.95, 4.37, 50.45], [-0.95, 0.31, 50.42], [-0.95, 7.56, 49.37], [-2.96, 2.34, 48.95], [-2.96, 5.53, 47.89], [-2.95, 9.59, 47.86], [-0.94, 8.77, 46.45], [-0.94, 2.39, 46.42], [-0.95, 5.58, 45.36], [-2.96, 0.35, 44.94], [-2.96, 7.61, 43.89], [-2.96, 3.55, 43.86], [-0.95, 4.37, 42.44], [-0.95, 0.31, 42.41], [-0.95, 7.56, 41.36], [-2.96, 2.34, 40.94], [-2.96, 5.53, 39.89], [-2.95, 9.59, 39.86], [-0.94, 8.73, 38.49], [-0.96, 2.3, 38.34], [-0.95, 5.57, 37.37], [-2.96, 0.13, 36.9], [-2.95, 7.5, 35.8], [-2.96, 3.42, 35.96], [-1.0, 4.23, 34.48], [-0.84, 0.13, 34.2], [-2.96, 2.19, 33.23], [-4.97, 7.49, 56.9], [-6.98, 5.33, 56.07], [-6.98, 9.51, 55.81], [-4.97, 8.73, 54.36], [-4.96, 2.35, 54.36], [-4.97, 5.41, 53.35], [-6.97, 0.4, 52.94], [-6.98, 7.54, 51.94], [-6.98, 3.5, 51.83], [-4.97, 4.37, 50.45], [-4.97, 0.31, 50.42], [-4.97, 7.56, 49.37], [-6.98, 2.34, 48.95], [-6.98, 5.53, 47.89], [-6.97, 9.59, 47.86], [-4.96, 8.77, 46.45], [-4.96, 2.39, 46.42], [-4.97, 5.58, 45.36], [-6.98, 0.35, 44.94], [-6.98, 7.61, 43.89], [-6.98, 3.55, 43.86], [-4.97, 4.37, 42.44], [-4.97, 0.31, 42.41], [-4.97, 7.56, 41.36], [-6.98, 2.34, 40.94], [-6.98, 5.53, 39.89], [-6.97, 9.59, 39.86], [-4.98, 8.73, 38.49], [-4.95, 2.3, 38.34], [-4.95, 5.56, 37.37], [-6.98, 0.25, 36.96], [-7.03, 7.57, 36.12], [-6.96, 3.51, 35.81], [-4.91, 4.23, 34.48], [-5.08, 0.14, 34.21], [-7.05, 2.4, 33.09], [-8.99, 7.49, 56.9], [-11.0, 5.33, 56.07], [-11.0, 9.51, 55.81], [-8.99, 8.73, 54.36], [-8.98, 2.35, 54.36], [-8.99, 5.41, 53.35], [-10.99, 0.4, 52.94], [-11.0, 7.54, 51.94], [-11.0, 3.5, 51.83], [-8.99, 4.37, 50.45], [-8.99, 0.31, 50.42], [-8.99, 7.56, 49.37], [-11.0, 2.34, 48.95], [-11.0, 5.53, 47.89], [-10.99, 9.59, 47.86], [-8.98, 8.77, 46.45], [-8.98, 2.39, 46.42], [-8.99, 5.58, 45.36], [-11.0, 0.35, 44.94], [-11.0, 7.61, 43.89], [-11.0, 3.55, 43.86], [-8.99, 4.37, 42.44], [-8.99, 0.31, 42.41], [-8.99, 7.56, 41.36], [-11.0, 2.34, 40.94], [-11.0, 5.53, 39.89], [-10.99, 9.59, 39.86], [-8.99, 8.74, 38.49], [-8.99, 2.31, 38.39], [-8.98, 5.51, 37.42], [-10.99, 0.25, 36.95], [-10.93, 7.57, 36.12], [-11.02, 3.51, 35.83], [-8.99, 4.4, 34.47], [-8.98, 0.31, 34.4], [-10.91, 2.39, 33.11]], "relaxed_positions_A": [[-6.03, 3.48, 7.1], [-6.03, 10.44, 8.89], [-3.01, 1.75, 8.84], [-6.04, 3.48, 10.67], [-3.02, 1.74, 12.45], [-6.03, 0.0, 14.23], [-6.03, 3.48, 14.23], [-3.02, 1.74, 16.02], [-6.03, 3.48, 17.79], [-6.03, 0.0, 19.58], [-3.02, 1.74, 19.58], [-6.03, 3.48, 21.37], [-3.02, 1.74, 23.14], [-6.03, 0.0, 24.93], [-6.03, 3.48, 24.93], [-3.02, 1.74, 26.71], [-6.01, 3.57, 28.71], [-6.11, 10.33, 30.46], [-3.01, 1.69, 30.17], [-5.37, 7.14, 33.42], [-9.04, 8.7, 7.1], [-9.04, 5.22, 8.89], [-6.02, 6.97, 8.84], [-9.05, 8.7, 10.67], [-6.03, 6.96, 12.45], [-9.05, 5.22, 14.23], [-9.05, 8.7, 14.23], [-6.03, 6.96, 16.02], [-9.05, 8.7, 17.79], [-9.05, 5.22, 19.58], [-6.03, 6.96, 19.58], [-9.05, 8.7, 21.37], [-6.03, 6.96, 23.14], [-9.05, 5.22, 24.93], [-9.05, 8.7, 24.93], [-6.03, 6.96, 26.71], [-9.04, 8.61, 28.66], [-9.04, 5.35, 30.54], [-5.99, 6.97, 30.11], [-8.98, 7.67, 33.23], [-12.06, 3.48, 7.1], [-12.06, 10.44, 8.89], [-9.04, 1.75, 8.84], [-0.01, 3.48, 10.67], [-9.05, 1.74, 12.45], [0.0, 0.0, 14.23], [0.0, 3.48, 14.23], [-9.05, 1.74, 16.02], [0.0, 3.48, 17.79], [0.0, 0.0, 19.58], [-9.05, 1.74, 19.58], [0.0, 3.48, 21.37], [-9.05, 1.74, 23.14], [0.0, 0.0, 24.93], [0.0, 3.48, 24.93], [-9.05, 1.74, 26.71], [-0.01, 3.58, 28.71], [-11.95, 10.35, 30.43], [-9.02, 1.93, 30.44], [-0.55, 7.14, 33.42], [-3.01, 8.7, 7.1], [-3.01, 5.22, 8.89], [-12.05, 6.97, 8.84], [-3.02, 8.7, 10.67], [0.0, 6.96, 12.45], [-3.02, 5.22, 14.23], [-3.02, 8.7, 14.23], [0.0, 6.96, 16.02], [-3.02, 8.7, 17.79], [-3.02, 5.22, 19.58], [0.0, 6.96, 19.58], [-3.02, 8.7, 21.37], [0.0, 6.96, 23.14], [-3.02, 5.22, 24.93], [-3.02, 8.7, 24.93], [0.0, 6.96, 26.71], [-3.02, 8.58, 28.42], [-3.01, 5.19, 30.56], [-0.04, 6.98, 30.1], [-2.97, 8.95, 31.95], [-0.95, 7.47, 56.92], [-2.96, 5.3, 56.1], [-2.96, 9.48, 55.84], [-0.95, 8.7, 54.39], [-0.94, 2.32, 54.39], [-0.95, 5.38, 53.38], [-2.95, 0.37, 52.97], [-2.96, 7.51, 51.97], [-2.96, 3.47, 51.86], [-0.95, 4.34, 50.48], [-0.95, 0.28, 50.45], [-0.95, 7.53, 49.4], [-2.96, 2.31, 48.98], [-2.96, 5.5, 47.92], [-2.96, 9.56, 47.89], [-0.95, 8.74, 46.48], [-0.95, 2.36, 46.45], [-0.95, 5.55, 45.39], [-2.96, 0.33, 44.97], [-2.96, 7.58, 43.92], [-2.96, 3.52, 43.89], [-0.95, 4.34, 42.47], [-0.95, 0.28, 42.44], [-0.95, 7.53, 41.39], [-2.96, 2.31, 40.97], [-2.96, 5.5, 39.92], [-2.96, 9.56, 39.89], [-0.94, 8.72, 38.49], [-0.97, 2.34, 38.34], [-0.96, 5.62, 37.4], [-2.96, 0.14, 36.91], [-2.96, 7.52, 35.81], [-2.96, 3.41, 36.08], [-0.97, 4.21, 34.58], [-0.86, 0.12, 34.23], [-2.96, 2.22, 33.25], [-4.97, 7.47, 56.92], [-6.98, 5.3, 56.1], [-6.98, 9.48, 55.84], [-4.97, 8.7, 54.39], [-4.96, 2.32, 54.39], [-4.97, 5.38, 53.38], [-6.97, 0.37, 52.97], [-6.98, 7.51, 51.97], [-6.99, 3.47, 51.86], [-4.97, 4.34, 50.48], [-4.97, 0.28, 50.45], [-4.97, 7.53, 49.4], [-6.98, 2.31, 48.98], [-6.98, 5.5, 47.92], [-6.98, 9.56, 47.89], [-4.97, 8.74, 46.48], [-4.97, 2.36, 46.45], [-4.97, 5.55, 45.39], [-6.98, 0.33, 44.97], [-6.98, 7.58, 43.92], [-6.98, 3.52, 43.89], [-4.97, 4.34, 42.47], [-4.97, 0.28, 42.44], [-4.97, 7.53, 41.39], [-6.98, 2.31, 40.97], [-6.98, 5.5, 39.92], [-6.98, 9.56, 39.89], [-4.97, 8.72, 38.49], [-4.95, 2.34, 38.34], [-4.95, 5.62, 37.4], [-6.97, 0.25, 36.97], [-7.04, 7.6, 36.12], [-6.97, 3.49, 35.92], [-4.94, 4.22, 34.57], [-5.06, 0.13, 34.24], [-7.06, 2.37, 33.1], [-8.99, 7.47, 56.92], [-11.0, 5.3, 56.1], [-11.0, 9.48, 55.84], [-8.99, 8.7, 54.39], [-8.98, 2.32, 54.39], [-8.99, 5.38, 53.38], [-10.99, 0.37, 52.97], [-11.0, 7.51, 51.97], [-11.01, 3.47, 51.86], [-8.99, 4.34, 50.48], [-8.99, 0.28, 50.45], [-8.99, 7.53, 49.4], [-11.0, 2.31, 48.98], [-11.0, 5.5, 47.92], [-11.0, 9.56, 47.89], [-8.99, 8.74, 46.48], [-8.99, 2.36, 46.45], [-8.99, 5.55, 45.39], [-11.0, 0.33, 44.97], [-11.0, 7.58, 43.92], [-11.0, 3.52, 43.89], [-8.99, 4.34, 42.47], [-8.99, 0.28, 42.44], [-8.99, 7.53, 41.39], [-11.0, 2.31, 40.97], [-11.0, 5.5, 39.92], [-11.0, 9.56, 39.89], [-8.99, 8.71, 38.46], [-8.99, 2.33, 38.4], [-8.99, 5.55, 37.45], [-11.0, 0.25, 36.97], [-10.93, 7.6, 36.12], [-11.01, 3.49, 35.93], [-8.99, 4.37, 34.49], [-8.98, 0.32, 34.45], [-10.92, 2.36, 33.12]], "largest_force_eV_per_A": 0.02}, "notes_on_the_results": {"warnings": ["The joined cell has rearranged, moving an atom of K in K₃Sb by 4.0 Å, and another search could end elsewhere.", "The comparison with measurements had no search of the whole zone, and took every spin–orbit shift from r²SCAN, so it doesn't test how the edges of LaAsTe are found here."]}, "run_times": ["structure search with the learned potential PET-MAD and D3 (188 atoms): 294 s on 16 vCPUs (AMD EPYC).", "r²SCAN+rVV10 potentials and edges of a bulk crystal in our DFT code, 2 runs (8 to 12 atoms): 6 to 10 s each on 16 vCPUs (AMD EPYC, Intel Xeon).", "HSE06 band edges of a bulk crystal in our DFT code, 2 runs (8 to 12 atoms): 23 to 24 s each on 16 vCPUs (AMD EPYC, Intel Xeon).", "r²SCAN+rVV10 relaxation of a slab in our DFT code, 3 runs (80 to 188 atoms): 82 to 1,676 s each on 16 vCPUs (Intel Xeon).", "r²SCAN+rVV10 single point of a slab in our DFT code, 3 runs (80 to 188 atoms): 192 to 975 s each on 16 vCPUs (Intel Xeon).", "r²SCAN+rVV10 relaxation of a slab in our DFT code, with no result as it stopped with an error: 1,328 s on 16 vCPUs (Intel Xeon).", "HSE06 band edges of K₃Sb, at listed points and over the zone, in our DFT code (8 atoms): 12 s on 16 vCPUs (Intel Xeon).", "HSE06 band edges of LaAsTe, at listed points and over the zone, in our DFT code (12 atoms): 36 s on 16 vCPUs (AMD EPYC).", "HSE06 band edges of LaAsTe over the zone, without and with spin–orbit coupling, each started from r²SCAN, in our DFT code (12 atoms): 912 s on 16 vCPUs (Intel Xeon)."]}